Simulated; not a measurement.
{"property": "how strain changes a point defect's energies", "host": "cuprite Cu2O", "formula": "Cu2O", "defect": "a vacancy of Cu", "symbol": "v_Cu", "method": "Plane-wave PAW DFT, in a supercell of 120 sites with one k-point away from Γ, Gaussian smearing of 0.01 eV and no symmetry, at 0 K and without vibrations, dispersion or spin–orbit coupling. Each charge starts from its own lowest site, structure and spin, which a search of many sites, rebonded shapes and random moves had found in r²SCAN and HSE06, without strain and with an older build. HSE06 relaxed the atoms to 0.005 eV/Å without strain, and to 0.01 at each strain of the series. DD-r²SCAN and r²SCAN each moved the atoms again, without strain. Each method has its own lattice and elastic constants, and its cutoff's middle is 510 eV in HSE06, 570 eV in DD-r²SCAN and 570 eV in r²SCAN. DD-r²SCAN is a dielectric-dependent global hybrid on r²SCAN, whose 12.1% of exact exchange is the inverse of r²SCAN's optical permittivity. Each relaxed cell was searched for lower electronic states. A strained one starts from the unstrained structure and magnetic order, so another form may come lower under strain. Dipoles come from the stress less the perfect supercell's, averaged over the defect's own symmetry. Charged formation energies have Kumagai and Oba's correction, with r²SCAN's static permittivity and its slope in the strain. Their dipoles take the band edge's own slope, in place of the program's estimated offset.", "known_error": "Against measurements, and as a share of their mean size, HSE06 missed the volumes of 12 dopants in Si, Ge, GaAs and diamond by 20% on average, the pressure shifts of 16 levels in Si, Ge, GaAs and InP by 19%, and the traceless dipoles of 6 defects in Si and diamond by 26%, with every clear sign right. Most of those levels' shifts are largely the band's own. No other host was checked, and so no oxide or nitride.", "definitions": "Strain and stress are positive in tension. The conventional cell's a lies along x and its b in the plane of x and y, and tensors are listed as xx, yy, zz, yz, xz and xy. The elastic dipole is minus the formation energy's slope in the strain, with the atoms' chemical potentials fixed. The relaxation volume is that energy's slope in the pressure, where 1 Å³ is 6.24 meV/GPa. It's the crystal's change of volume at a fixed number of sites. An atom's listed neighbours are only its nearest, and may leave out bonds that are over about a tenth longer. So these volumes and the series leave out the new site that a vacancy's atom may take elsewhere, which its formation volume and enthalpy would include. A charged defect's values depend on where its electrons go, and have the Fermi level tied to the valence band's top unless they name the conduction band. Where a strain splits either edge, dipoles and slopes take its mean, while the series takes the highest valence state and the lowest conduction one. Under biaxial strain the crystal is a film on the named plane with a free face, and under uniaxial stress a bar along the named direction with free sides, both by linear elasticity. Slopes are for the printed orientation under each equivalent plane or direction. The series takes at each sign the one that lowers the energy most, as if the defect could turn. The values hold only for the printed form and its copies under the host's symmetry. Any form on an unlike site or along an unlike bond wasn't strained, though it can lie close in energy and have slopes of the other sign.", "notes": ["By the search it can also take the charge 0, at which it wasn't strained."], "host_crystal": {"space_group": "Pn-3m", "a_b_c_Å": {"HSE06": [4.282, 4.282, 4.282], "DD-r²SCAN": [4.249, 4.249, 4.249], "r²SCAN": [4.247, 4.247, 4.247]}, "volume_per_atom_Å3": {"HSE06": 13.08, "DD-r²SCAN": 12.78, "r²SCAN": 12.77}, "bulk_modulus_GPa": {"HSE06": 114, "DD-r²SCAN": 126, "r²SCAN": 128}, "elastic_constants_in_HSE06_GPa": {"C11": 127, "C12": 108, "C44": 13}, "band_gap_eV": {"HSE06": 1.97, "DD-r²SCAN": 1.83, "r²SCAN": 0.79}, "gap_under_pressure_meV_per_GPa": {"HSE06": 23.9, "DD-r²SCAN": 20.7, "r²SCAN": 18.2}, "dipole_to_add_per_unit_charge_for_the_conduction_band_in_HSE06_eV": [2.7, 2.7, 2.7, 0.0, 0.0, 0.0]}, "states": [{"charge": -1, "net_spin_μB": 0, "structure_in_HSE06": {"point_group_within_0.1_Å": "-3m", "in_words": "A site of Cu, which in the perfect crystal has 2 neighbours at a mean 1.85 Å, is empty, with 2 O at 1.88 Å from its middle.", "nearest_atoms_Å": ["O 1.08 -1.08 1.10", "O -1.08 1.08 -1.10"]}, "elastic_dipole_eV": {"HSE06": [-3.9, -3.9, -3.9, -0.3, 0.3, -0.3], "DD-r²SCAN": [-6.8, -6.8, -6.8, -0.1, 0.1, -0.1], "r²SCAN": [-8.5, -8.5, -8.5, 0.0, 0.0, 0.0]}, "relaxation_volume_Å3": {"HSE06": -5.5, "DD-r²SCAN": -8.6, "r²SCAN": -10.7}, "relaxation_volume_with_the_Fermi_level_at_the_conduction_band_Å3": {"HSE06": -9.4, "DD-r²SCAN": -11.9, "r²SCAN": -13.6}, "slopes_of_the_formation_energy": {"meV_per_%_of_biaxial_strain": {"(0 0 1), (0 1 0), (1 0 0)": {"HSE06": 12, "DD-r²SCAN": 17, "r²SCAN": 21}}, "meV_per_%_of_strain_under_uniaxial_stress": {"[1 1 0], [1 0 -1], [0 1 1]": {"HSE06": 8, "DD-r²SCAN": 7, "r²SCAN": 5}, "[1 0 1], [1 -1 0], [0 1 -1]": {"HSE06": 0, "DD-r²SCAN": 3, "r²SCAN": 4}}}}], "agreement_of_the_methods": "Each of the defect's volumes and slopes has 3 methods. Of the 4 that aren't close to zero, they agree on every sign, and their range is a median 42% of the largest size.", "series_in_HSE06": {"hydrostatic_pressure": {"volume_change_%": [-1.5, 0.0, 1.5], "pressure_GPa": [1.77, 0.0, -1.64], "band_gap_eV": [2.007, 1.966, 1.925], "charge_-1": {"change_in_formation_energy_meV": [-78, 0, 45], "mean_distance_from_an_empty_site_of_Cu_to_its_neighbours_Å": [1.774, 1.884, 1.991]}}, "biaxial_strain_on_(0 0 1)_unless_another_is_named": {"strain_%": [-2.0, -1.0, 0.0, 1.0, 2.0], "stress_GPa": [-1.04, -0.52, 0.0, 0.51, 1.02], "volume_change_per_unit_strain": 0.3, "band_gap_eV": [1.921, 1.945, 1.966, 1.904, 1.847], "rise_of_the_valence_top_beyond_its_mean_slope_meV": [54, 27, 0, 51, 96], "charge_-1": {"change_in_formation_energy_meV": [-90, -42, 0, -42, -83], "mean_distance_from_an_empty_site_of_Cu_to_its_neighbours_Å": [1.84, 1.86, 1.884, 1.905, 1.928]}}, "uniaxial_stress_along_[1 1 0]_unless_another_is_named": {"strain_%": [-1.0, 0.0, 1.0], "stress_GPa": [-0.35, 0.0, 0.35], "volume_change_per_unit_strain": 0.1, "band_gap_eV": [1.945, 1.966, 1.945], "rise_of_the_valence_top_beyond_its_mean_slope_meV": [23, 0, 17], "charge_-1": {"direction": ["[1 1 0]", null, "[1 0 1]"], "change_in_formation_energy_meV": [-31, 0, -19], "mean_distance_from_an_empty_site_of_Cu_to_its_neighbours_Å": [1.883, 1.884, 1.889]}}}, "run_times": ["HSE06 relaxation and search for lower states of the perfect supercell, in the DFT code (120 atoms): 37 s on one H200.", "HSE06 relaxation and search for lower states, in the DFT code (119 atoms): 34 s on one H200.", "HSE06 relaxations and searches for lower states under strain of the perfect supercell, in the DFT code, 4 runs (120 atoms): 62 to 123 s each on one H200.", "HSE06 relaxations and searches for lower states under strain, in the DFT code (119 atoms): 272 s on one H200.", "DD-r²SCAN relaxation and search for lower states of the perfect supercell, in the DFT code (120 atoms): 50 s on one H100.", "DD-r²SCAN relaxation and search for lower states, in the DFT code (119 atoms): 56 s on one H200.", "r²SCAN relaxation and search for lower states of the perfect supercell, in the DFT code (120 atoms): 319 s on 8 vCPUs (AMD EPYC).", "r²SCAN relaxation and search for lower states, in the DFT code (119 atoms): 381 s on 8 vCPUs (AMD EPYC)."]}